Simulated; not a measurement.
{"film": "amorphous In–Zn oxide (In:Zn = 5:1)", "defect": "one added F", "series": "Added F atoms in amorphous In–Zn oxide (In:Zn = 5:1), from site to site", "method": "Plane-wave PAW DFT in our DFT code, at the one k-point (¼, ¼, ¼) and at the film's own fixed lattice. r²SCAN found the structures, with the middle of a smooth cutoff at 330 eV in the searches and then at 540 eV. HSE06, DD-PBE0 and HISS are single points at those structures, at 510 eV. DD-PBE0 has 1/ε∞ = 0.244 of exact exchange, by the film's calculated ε∞, and HISS is a double range-separated hybrid. An even number of electrons was relaxed without spin, and then tested for a lower magnetic state in r²SCAN, but not in the hybrids. \"HSE06, relaxed\" is no single point, but has each structure converged again in HSE06. At each charge DFT relaxed starting structures about the site. Where a first round of those gave a form of the wanted sort, with an even number of electrons, a learned potential proposed more. The lowest form of that sort was taken, which needn't be the lowest in the cell. Where hops were searched, it then settled, step by step, into any lower minimum that it reaches with its charge kept, either over less than 0.2 eV or, if that minimum is no hop away, by a way no higher than its lowest hop. The film wasn't annealed about it. Only the ion F⁻ was searched, between the film's atoms or in the place of an O that it pushes out. The first starts lay within about 3.5 Å of the chosen O, and were followed wherever they relaxed to. A hop moves the defect by over 1.5 Å, or changes which anions are bonded to each other. It keeps its charge all the way, and in r²SCAN has a barrier back of at least 0.15 eV. Ways on which the charge leaves for a band weren't aimed at, and don't count. A move of under 2.5 Å counts only if the ion both loses a metal and gains one. Changing places with an O was hardly searched. A hop may only cross the void that it's in, and leaving that can take several times as much, so the lowest doesn't show how mobile it is. A hop's barrier is r²SCAN's highest saddle over the start, with no zero-point energy or correction for images. Where it has several, those within 0.1 eV of that one were tested too, and some lower ones, as where its prefactor is large. Its rate adds the waiting time over any of them that lengthens the wait by a quarter or more in some method. An untested one may still be the slowest. A rate is along that one way, and counts no time in any minimum but the start. A hop's end may fall further. A single hop may be undone, so these aren't the activation energies of diffusion. Climbing-image nudged elastic bands (NEBs) ran towards the likeliest neighbouring minima. A saddle was sought at each hump, and any that converged was relaxed down both sides, until saddles, or NEBs with no hump, joined the two ends, or a few rounds had run. The lowest hops found are given, with each sort of end in turn. Rates are from harmonic transition-state theory with quantum modes and no thermal expansion, times Skodje and Truhlar's tunnelling factor for a parabolic barrier. A prefactor is one saddle's rate divided by exp(−barrier/kT), so it includes the zero-point energy, which the barrier leaves out. Every method's rate has r²SCAN's prefactor, in which any other mode within 15 cm⁻¹ of zero counts as 15. The modes are the whole cell's, at the lower cutoff. Structures and charges are r²SCAN's. A way that was still unjoined after a few rounds of NEBs was dropped, unless those put it under every joined hop, in which case more were run. In, Ga and Zn count as bonded to O, F or N within 2.65, 2.35 and 2.5 Å, and to Cl within 0.35 more. Two anions are bonded within 2.1 Å, or 2.3 with Cl. A metal's count of O leaves out an added O₂. Its bond to O is broken or made if it passes that length by 0.15 Å on both sides.", "film's_making": "The film is modelled by 7 cubic, periodic and stoichiometric cells of 174 atoms, with no surface and no hydrogen of their own. A learned potential cooled each from a melt, at 30 K/ps from 1,900 to 700 K, at no pressure. Most compositions were cooled more slowly, but those like this one then tend to crystallise. 1 more of this film's cells was dropped for beginning to crystallise. r²SCAN relaxed the cells to zero pressure, though a cube keeps a shear stress of about 1 GPa, and aged them: it put a vacancy (neutral, and +2) or a proton at each O, or a hydride beside each metal atom, relaxed, undid that and relaxed again, and kept any form that was over 0.04 eV lower with no O–O or metal–metal bond. A wider search can still find lower ones. A sputtered or ALD film isn't made so, and its structure may differ.", "known_errors": "At 14 sites of seven such defects in two compositions, r²SCAN's search was repeated with about twice the starts and paths. Two, of F and Cl in an O's place, found lower starts and hadn't ended. Of the others' 14 lowest barriers, eight stayed within 0.05 eV, and six fell, by 3 to 23%, so a lower hop is often missed. Converged again in cells four times as large, in r²SCAN at the lower cutoff, 13 barriers moved by 0.06 eV (root mean square; 4% of their mean), and one of them by about 20%. Another, which moves 26 atoms, didn't converge there. At the same structures, 94 r²SCAN barriers, none of them O₂'s, differed in VASP by 0.05 eV (root mean square; 4% of their mean), and the oxide ion's by 9%. Against the RPA at the same structures, 131 barriers of F, Cl, N₂ and the oxide ion differed by 8% in r²SCAN, 4% in HSE06, 5% in DD-PBE0 and 14% in HISS (root mean squares, over their mean of 1.3 eV). These defects' prefactors weren't tested, and nor was the harmonic approximation.", "lab_check": "We know of no measured barrier or rate that is surely this defect's, so these values are unchecked.", "cell": {"atoms": "In60 Zn12 O102", "side_Å": 13.24, "film's_density_g/cm³": 6.63}, "site": "cell 5, site 113, an O that was chosen at random, apart from its cell's others, though its defect then led to a lower form of the cell", "charges": [{"charge": "−1", "start": {"it_is": "a fluoride ion", "its_anions": [{"atom": "F", "its_metals_(and_how_many_O_each_has)": "In at 2.23 Å (5 O), In at 2.28 Å (5 O)", "Bader_charge_e": -0.82}]}, "search": "21 relaxations at neighbouring places, 29 NEBs and 17 saddles, some of which may be the same", "hops": [{"hop": "F moves to another place", "its_move_Å": 2.81, "its_metals": {"kept": "In", "lost": "In", "gained": "In2"}, "saddles_on_the_way": 2, "at_the_highest": "a rearrangement on the way", "film's_change": {"furthest_move": "F by 2.81 Å", "move_over_0.5_Å": "1 F and 4 O", "bonds_broken": "2 In–O and 2 Zn–O", "bonds_made": "1 In–O and 1 Zn–O"}, "saddle": {"its_unstable_mode_moves_most": "O", "its_anions": [{"atom": "F", "its_metals_(and_how_many_O_each_has)": "In at 2.11 Å (4 O), In at 2.30 Å (5 O), In at 2.32 Å (6 O)", "Bader_charge_e": -0.81}], "moving_O's_metals": "Zn at 1.94 Å (4 O), In at 2.12 Å (5 O), In at 2.16 Å (6 O)", "atoms_within_3.5_Å_of_the_moving_O_xyz": "O 0.00 0.00 0.00; Zn 1.83 -0.42 -0.49; In 0.40 2.00 0.57; In -1.35 -1.68 -0.18; Zn -0.72 -0.04 2.45; O 2.20 1.51 -0.62; Zn -0.68 0.39 -2.67; O -1.27 1.75 1.88; O -0.86 -1.93 2.02; O -2.93 -0.36 0.41; O -1.94 -1.00 -2.18; O 0.07 -2.92 -1.04; O 2.48 -1.58 1.05; O -0.14 3.22 -1.02; O 0.81 -0.49 -3.36", "imaginary_wavenumber_cm⁻¹": 112}, "end": {"it_is": "a fluoride ion", "its_anions": [{"atom": "F", "its_metals_(and_how_many_O_each_has)": "In at 2.12 Å (4 O), In at 2.29 Å (5 O), In at 2.32 Å (6 O)", "Bader_charge_e": -0.81}]}, "end_over_the_start_eV": {"r²SCAN": 0.95, "HSE06": 0.94, "DD-PBE0": 0.94, "HISS": 0.94}, "barrier_eV": {"r²SCAN": 1.12, "HSE06": 1.11, "DD-PBE0": 1.11, "HISS": 1.11, "HSE06, relaxed": 1.11}, "barrier's_range_across_methods": {"eV": 0.01, "percent_of_their_mean": 1}, "zero-point_change_eV": 0.01, "other_saddles_that_slow_it": [{"over_r²SCAN's_highest_eV": {"r²SCAN": -0.05, "HSE06": -0.02, "DD-PBE0": -0.02, "HISS": 0.0}, "imaginary_wavenumber_cm⁻¹": 62, "zero-point_change_eV": 0.0, "prefactor_THz": {"100 °C": 1.2, "250 °C": 1.3, "400 °C": 1.3}}], "rates": {"100 °C": {"prefactor_THz": 1.5, "log10_of_the_rate_per_second": {"r²SCAN": -3.0, "HSE06": -3.0, "DD-PBE0": -3.0, "HISS": -3.2, "HSE06, relaxed": -3.0}, "range_in_decades": 0.3}, "250 °C": {"prefactor_THz": 1.6, "log10_of_the_rate_per_second": {"r²SCAN": 1.3, "HSE06": 1.3, "DD-PBE0": 1.3, "HISS": 1.1, "HSE06, relaxed": 1.3}, "range_in_decades": 0.2}, "400 °C": {"prefactor_THz": 1.7, "log10_of_the_rate_per_second": {"r²SCAN": 3.7, "HSE06": 3.6, "DD-PBE0": 3.6, "HISS": 3.5, "HSE06, relaxed": 3.7}, "range_in_decades": 0.2}}, "notes": ["At the end, relaxing in HSE06 led to another structure, with a move of 0.7 Å, so that has no value.", "Its rates count the other saddle given too, while the barrier and the prefactor beside them are those of r²SCAN's highest alone. A height over it is from single points at both saddles, as the search left them, with spin tested only at a narrow gap. Relaxed HSE06 takes HSE06's."]}, {"hop": "F moves to another place", "its_move_Å": 4.49, "its_metals": {"kept": "In", "lost": "In", "gained": "In"}, "saddles_on_the_way": 1, "film's_change": {"furthest_move": "F by 4.49 Å", "move_over_0.5_Å": "1 F, 2 In and 1 O", "bonds_broken": "1 In–O", "bonds_made": "1 In–O"}, "saddle": {"its_unstable_mode_moves_most": "F", "its_anions": [{"atom": "F", "its_metals_(and_how_many_O_each_has)": "In at 2.12 Å (4 O), In at 2.36 Å (5 O)", "Bader_charge_e": -0.8}], "atoms_within_3.5_Å_of_the_moving_F_xyz": "F 0.00 0.00 0.00; In 1.49 1.34 0.68; In 1.14 -0.87 -1.88; O 1.82 1.08 -1.39; O 0.10 -2.40 -0.90; O -0.01 -0.77 2.46; In -1.89 -1.52 -1.28; In 0.07 -2.43 1.27; O -0.79 -0.34 -2.63; O 0.14 2.13 2.10; O -2.10 -1.98 0.90; Zn -0.80 0.76 3.28", "imaginary_wavenumber_cm⁻¹": 98}, "end": {"it_is": "a fluoride ion", "its_anions": [{"atom": "F", "its_metals_(and_how_many_O_each_has)": "In at 2.22 Å (5 O), In at 2.34 Å (5 O)", "Bader_charge_e": -0.81}]}, "end_over_the_start_eV": {"r²SCAN": 0.67, "HSE06": 0.72, "DD-PBE0": 0.73, "HISS": 0.8, "HSE06, relaxed": 0.72}, "barrier_eV": {"r²SCAN": 1.4, "HSE06": 1.42, "DD-PBE0": 1.42, "HISS": 1.5}, "barrier's_range_across_methods": {"eV": 0.1, "percent_of_their_mean": 7}, "zero-point_change_eV": -0.01, "rates": {"100 °C": {"prefactor_THz": 5.1, "log10_of_the_rate_per_second": {"r²SCAN": -6.2, "HSE06": -6.5, "DD-PBE0": -6.5, "HISS": -7.6}, "range_in_decades": 1.4}, "250 °C": {"prefactor_THz": 5.1, "log10_of_the_rate_per_second": {"r²SCAN": -0.8, "HSE06": -1.0, "DD-PBE0": -1.0, "HISS": -1.8}, "range_in_decades": 1.0}, "400 °C": {"prefactor_THz": 5.1, "log10_of_the_rate_per_second": {"r²SCAN": 2.2, "HSE06": 2.1, "DD-PBE0": 2.0, "HISS": 1.4}, "range_in_decades": 0.8}}, "notes": ["At the saddle, relaxing in HSE06 led to another structure, with a move of 0.6 Å, so that has no value."]}], "barriers_of_the_other_hops_that_were_found,_in_r²SCAN_at_the_lower_cutoff_eV": [1.52, 1.84, 2.26, 2.29]}], "note_on_the_runs": "A run of rough relaxations has up to four, with the time of all and the steps of the longest.", "run_times": ["rough r²SCAN relaxations of a search, in our DFT code, 18 runs (175 atoms): 163 to 1,957 s each on 4 vCPUs (AMD EPYC, Intel Xeon).", "rough r²SCAN bands, with their saddles and descents, in our DFT code, 69 runs (175 atoms): 158 to 5,274 s each on 4 vCPUs (AMD EPYC, Intel Xeon).", "r²SCAN saddle search and single point, in our DFT code, 2 runs (175 atoms): 256 s each on 8 vCPUs (AMD EPYC).", "single points in HSE06, DD-PBE0, HISS, with the search for lower states, in our DFT code, 4 runs (175 atoms): 46 to 60 s each on one H100.", "HSE06 saddle search and single point, in our DFT code, 2 runs (175 atoms): 31 to 48 s each on one H100.", "r²SCAN relaxation and single point, in our DFT code, 2 runs (175 atoms): 237 to 326 s each on 8 vCPUs (AMD EPYC, Intel Xeon).", "HSE06 relaxation and single point, in our DFT code, 2 runs (175 atoms): 29 to 33 s each on one H100.", "the whole cell's rough r²SCAN force constants, by finite differences, in our DFT code, 4 runs (175 atoms): 231 to 260 s each on one H100.", "single points in r²SCAN, HSE06, DD-PBE0, HISS, with the search for lower states, in our DFT code, 2 runs (175 atoms): 43 to 44 s each on one H100."]}